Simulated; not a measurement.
{"formula": "Sc2PtAu", "space_group": "Pmc2_1", "property": "plasma frequency and Fermi velocity", "method": {"name": "r²SCAN", "program": "The DFT code and BoltzTraP2 26.3.1", "known_error": "In our tests on 28 metals, its plasma frequencies missed the measured ones by 13% in the median and were mostly too high, most of all in the magnets Fe and FeSn, at 1.7 and 2.6 times the measured."}, "notes": ["BoltzTraP2 interpolated the bands from 576 irreducible k-points. The sums over the Fermi surface are at 300 K, without spin–orbit coupling. The plasma frequency is Drude's, unscreened. All electrons are taken to have one mean free path λ, which isn't calculated. Correlations that make electrons heavier are left out."], "values": {"plasma_frequency_eV": 3.39, "rms_fermi_velocity_1e5_m_per_s": 3.68, "resistivity_times_mean_free_path_1e-16_ohm_m2": 16.5, "lowest_plasma_frequency_eV": 2.8, "highest_plasma_frequency_eV": 3.97, "resistivity_times_mean_free_path_along_best_axis_1e-16_ohm_m2": 12.2, "resistivity_times_mean_free_path_along_worst_axis_1e-16_ohm_m2": 23.9}, "structure": {"cell": {"a": 4.477, "b": 5.318, "c": 6.48}, "sites": [["Sc", "2a", 0, 0.1148, 0], ["Sc", "2b", 0.5, 0.4079, 0.3655], ["Pt", "2a", 0, 0.4068, 0.6402], ["Au", "2b", 0.5, 0.0844, 0.719]], "relaxed_in": "r²SCAN", "starting_structure": "a guess, made by putting other elements into another crystal's structure, and relaxing or resizing it with learned potentials"}, "ground_state": {"method": "r²SCAN", "program": "dft", "energy_above_hull_meV_per_atom": 8, "magnetic_order": "none"}, "notes_on_the_results": {"notes": ["The plasma frequency is 3.97 eV along c, 3.29 along a and 2.80 along b, with a root mean square of 3.39. On their own k-mesh, these sums have 0.62 states per eV and atom at the Fermi level.", "The resistivity times λ is 12.2 × 10⁻¹⁶ Ω m² along c, 17.3 along a and 23.9 along b, with a harmonic mean of 16.5."]}, "run_times": {"this_property": ["r²SCAN single point with band energies (8 atoms, 300 k-points, bands at 96 k-points): 30 s on 4 vCPUs (AMD EPYC).", "r²SCAN single point with band energies, 4 runs (8 atoms, 300 k-points): from 14 s (bands at 240 k-points) to 26 s (bands at 320 k-points) on 16 vCPUs (AMD EPYC), summing to 83 s.", "BoltzTraP2, band interpolation and Boltzmann transport, 3 runs (8 atoms, 6 bands): from 4 s (96 irreducible k-points) to 6 s (576 irreducible k-points) on 4 vCPUs (AMD EPYC), summing to 14 s.", "Together these used 25 vCPU-minutes."]}}